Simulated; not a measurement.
{"material": "R-3m KLaTe₂(10-11) on R3c LiTaO₃(11-20)", "family": "junctions of semiconductors and insulators", "design": {"substrate": "LiTaO3", "film": "KLaTe2", "fit": 1}, "method": "One abrupt interface between two stoichiometric slabs in vacuum, at 0 K, with the film strained to the substrate. Indices are on the axes of each space group's standard setting. Each crystal was relaxed beforehand in r²SCAN+rVV10 in VASP. The learned potential PET-MAD ranked its faces and endings, and with D3 chose the arrangement, and but for magnetic metals and some other magnets set the film's thinning and inner displacements and each slab's far face, which DFT holds as they are. r²SCAN+rVV10 in our DFT code (PAW, 480 eV, dipole correction) relaxed up to 6 Å on each side of the interface, and the same atoms of each slab alone, for up to three pairs of endings. The values are those of the pair with the highest work of separation less the cost of its two cuts, which is the potential's less what the bare slabs gain in DFT. Band edges are those of the unstrained bulk crystals in HSE06, plus any spin–orbit shift from r²SCAN in VASP, lined up by the atoms' potentials in each slab's middle, and followed to the interface along any field there.", "check_against_measurements": {"summary": "The valence offsets were compared with published measurements on 103 pairs, whatever face was measured, and the conduction offsets on 40, many of them derived from measured gaps. They were 0.91 and 0.93 eV off (root mean square). Half of the valence offsets were within 0.38 eV, but 19 missed by over 1 eV, and the worst by 3.9 eV. Sorted afterwards, those with a face that is said to be made neutral by a partly filled plane, or with a warning of a field, did no better than predicting no change, and those with a gap of over 6 eV were about 1.2 eV off. The work and the dipole are unchecked. About a fifth of the library was added after this comparison: most of its magnets, ordered alloys and semimetals, every crystal of over 24 atoms, and those with Pr, Nd or a noble gas.", "properties": {"valence offset": {"bar": "missed, with a mean error in a change of 0.92 eV, against a bar of 0.35 and 1.76 for predicting no change", "least_change_taken_as_resolved": "0.95 eV"}, "conduction offset": {"bar": "missed, with a mean error in a change of 0.70 eV, against a bar of 0.35 and 1.42 for predicting no change", "least_change_taken_as_resolved": "0.95 eV"}}}, "known_limit": "Our DFT code often warns that a k-mesh, which is shifted off Γ, lacks the crystal's symmetry. For 107 bulk crystals with that warning, the HSE06 gaps were within 0.1 eV of VASP's. Its effect on the slabs is untested.", "warnings": ["Nothing tests how far the two crystals would react in time, or whether this interface could be grown. Other faces, endings or oxygen contents can give very different values."], "caution": "Some of these results are doubtful; see the notes after them.", "substrate": {"formula": "LiTaO3", "space_group": "R3c", "lattice_lengths_A": [5.113, 5.113, 13.757], "face": "(11-20)", "cells_in_the_ending": 1, "outer_planes_before_relaxing": "O, O at 0.7 Å, O at 1.0 Å, Li₂Ta₂ at 1.6 Å (the cut goes through a plane of O₃, and leaves it partly filled, with O)", "on_the_relaxed_bare_face": "each element's outermost atom lies at a depth of 0.0 Å for O, 0.0 Å for Li and 1.3 Å for Ta", "hse06_gap_eV": 5.24, "r2scan_rvv10_gap_without_spin_orbit_coupling_eV": 4.32, "spin_orbit_coupling_included": true, "bare_ionisation_energy_eV": 8.13, "bare_electron_affinity_eV": 2.89}, "film": {"formula": "KLaTe2", "space_group": "R-3m", "lattice_lengths_A": [4.692, 4.692, 24.261], "face": "(10-11)", "cells_in_the_ending": 2, "outer_planes_before_relaxing": "K, Te₂ at 1.0 Å, La₂ at 2.0 Å", "on_the_relaxed_bare_face": "each element's outermost atom lies at a depth of 0.0 Å for K, 0.8 Å for Te and 1.9 Å for La", "note": "The lattice lengths are the unstrained crystal's, and the bare levels the strained film's.", "hse06_gap_eV": 1.96, "r2scan_rvv10_gap_without_spin_orbit_coupling_eV": 1.93, "spin_orbit_coupling_included": true, "bare_ionisation_energy_eV": 4.65, "bare_electron_affinity_eV": 2.69}, "fit": "2 cells of KLaTe₂(10-11) on 2 of LiTaO₃(11-20), with [01-1-1] along [1-100], in 81.2 Å² and 200 atoms; the film is strained by +4.6% and +0.9% in the plane and −1.1% along its normal", "values": {"valence_offset_eV": 3.37, "conduction_offset_eV": 0.08, "work_of_separation_J_per_m2": 0.96, "shortest_distance_across_A": 2.29, "interface_dipole_eV": -0.11, "alignment": "between types I and II, as the two conduction edges are nearly level"}, "standard_errors": {}, "definitions": {"valence_offset_eV": "The film's valence edge less the substrate's.", "conduction_offset_eV": "The film's conduction edge less the substrate's.", "work_of_separation_J_per_m2": "The energy to part the interface into two relaxed slabs, with the film still strained.", "shortest_distance_across_A": "The shortest distance between an atom of the substrate and one of the film.", "interface_dipole_eV": "How far joining raises the film's levels against the substrate's, from where a common vacuum level puts them."}, "search": ["the learned potential PET-MAD, with D3's dispersion, relaxed 32 placings of 2 pairs of endings, and has a work of separation of 1.06 J/m² for this one", "LiTaO₃ ends, before relaxing and in one cell of its face, in O, O at 0.7 Å, O at 1.0 Å, Li₂Ta₂ at 1.6 Å (the cut goes through a plane of O₃, and leaves it partly filled, with O)", "KLaTe₂(10-11) is made neutral by a partly filled outer plane, and ends, before relaxing and in 2 cells of its face, in K, Te₂ at 1.0 Å, La₂ at 2.0 Å"], "other_endings": ["in the same DFT with LiTaO₃ ending in O₂, O at 0.3 Å, Li₂Ta₂ at 1.0 Å, O₂ at 1.8 Å, which ranks 0.09 J/m² behind: valence offset +3.47 eV, conduction offset +0.18 eV, dipole −0.01 eV and work of separation 0.89 J/m², with a bare ionisation energy of 8.13 eV for LiTaO₃ and La–O nearest across (its joined cell's furthest atom, of O, moved 2.39 Å; less sure, for a rearranged joined cell, a rearranged bare slab and the start of a reaction or of mixing)"], "bonding": "shortest distance across 2.29 Å (La–O, the film's atom first); contacts within 1.17 times their covalent radii and 0.7 Å of both atoms' shortest: La–O 3.7 per nm² at 2.29–2.38 Å, K–O 2.5 per nm² at 2.59–2.91 Å, Te–Ta 2.5 per nm² at 2.82–3.01 Å, Te–Li 2.5 per nm² at 2.98–2.99 Å", "structure": {"cell_A": [[-4.793, 7.446, 0.0], [-6.114, -7.446, 0.0], [0.0, 0.0, 53.76]], "symbols": "O O O Li Li Ta Ta O O O O O O Li Li Ta Ta O O O O O O Li Li Ta Ta O O O O O O Li Li Ta Ta O O O O O O Li Li Ta Ta O O O O O O Li Li Ta Ta O O O O O O Li Li Ta Ta O O O O O O Li Li Ta Ta O O O O O O Li Li Ta Ta O O O O O O Li Li Ta Ta O O O O O O Li Li Ta Ta O O O O O O Li Li Ta Ta O O O O O O Li Li Ta Ta O O O O O O Li Li Ta Ta O O O O O O Li Li Ta Ta O O O O O O Li Li Ta Ta O O O K Te Te La La Te Te K K Te Te La La Te Te K K Te Te La La Te Te K K Te Te La La Te Te K K Te Te La La Te Te K", "substrate_atoms": 160, "positions_from_the_learned_potential_A": [[-3.73, 5.27, 6.65], [-4.06, 1.2, 7.15], [-6.53, -3.99, 7.37], [-8.45, -3.74, 8.1], [-2.75, 0.15, 8.06], [-5.69, -2.24, 7.83], [-6.19, -5.82, 8.03], [-6.24, -0.31, 7.96], [-2.05, 1.91, 8.95], [-3.89, 4.67, 9.2], [-7.27, -2.59, 9.51], [-4.8, 1.93, 9.72], [-8.82, -0.29, 9.96], [-5.3, 0.05, 10.8], [-5.15, 3.82, 10.58], [-2.89, 1.63, 10.62], [-8.67, -2.09, 10.62], [-2.91, 3.41, 11.27], [-4.42, 5.7, 11.56], [-1.4, 1.0, 11.62], [-4.14, 1.03, 12.18], [-7.8, -1.74, 12.27], [-6.33, -4.02, 12.54], [-8.48, -3.7, 13.19], [-2.69, 0.02, 13.19], [-5.98, -2.09, 13.19], [-6.31, -5.82, 13.19], [-6.0, -0.29, 13.85], [-2.01, 1.98, 14.1], [-3.79, 4.75, 14.19], [-7.18, -2.69, 14.76], [-4.74, 1.98, 14.84], [-8.73, -0.29, 15.1], [-5.42, 0.02, 15.75], [-5.09, 3.74, 15.75], [-2.92, 1.63, 15.75], [-8.71, -2.09, 15.75], [-2.94, 3.43, 16.4], [-4.41, 5.71, 16.66], [-1.4, 1.03, 16.74], [-4.12, 1.03, 17.31], [-7.79, -1.74, 17.4], [-6.33, -4.02, 17.65], [-8.48, -3.7, 18.31], [-2.69, 0.02, 18.31], [-5.98, -2.09, 18.31], [-6.31, -5.82, 18.31], [-6.0, -0.29, 18.96], [-2.01, 1.98, 19.21], [-3.79, 4.75, 19.3], [-7.18, -2.69, 19.87], [-4.74, 1.98, 19.95], [-8.73, -0.29, 20.21], [-5.42, 0.02, 20.86], [-5.09, 3.74, 20.86], [-2.92, 1.63, 20.86], [-8.71, -2.09, 20.86], [-2.94, 3.43, 21.52], [-4.41, 5.72, 21.79], [-1.4, 1.0, 21.87], [-4.12, 1.01, 22.44], [-7.8, -1.72, 22.48], [-6.33, -4.04, 22.8], [-8.47, -3.69, 23.48], [-2.66, 0.02, 23.35], [-5.97, -2.05, 23.44], [-6.35, -5.83, 23.4], [-6.08, -0.24, 24.09], [-2.1, 1.82, 24.31], [-3.79, 4.8, 24.48], [-7.21, -2.65, 24.87], [-4.8, 1.92, 25.12], [-8.77, -0.22, 25.47], [-5.51, 0.19, 26.02], [-4.95, 3.72, 25.87], [-2.83, 1.51, 26.05], [-8.69, -2.14, 26.08], [-2.69, 3.39, 26.49], [-1.37, 0.9, 26.9], [-4.16, 5.6, 27.09], [-4.39, -2.17, 6.65], [-9.51, 1.2, 7.15], [-5.87, 3.45, 7.37], [-7.78, 3.71, 8.1], [-8.21, 0.15, 8.06], [-5.03, 5.21, 7.83], [-5.53, 1.62, 8.03], [-0.79, -0.31, 7.96], [-7.51, 1.91, 8.95], [-4.55, -2.78, 9.2], [-6.61, 4.86, 9.51], [-5.46, -5.52, 9.72], [-3.37, -0.29, 9.96], [-10.76, 0.05, 10.8], [-5.81, -3.63, 10.58], [-8.34, 1.63, 10.62], [-3.22, -2.09, 10.62], [-3.57, -4.04, 11.27], [-5.08, -1.74, 11.56], [-6.85, 1.0, 11.62], [-9.6, 1.03, 12.18], [-2.34, -1.74, 12.27], [-5.67, 3.43, 12.54], [-7.82, 3.74, 13.19], [-8.15, 0.02, 13.19], [-5.32, 5.35, 13.19], [-5.65, 1.63, 13.19], [-0.55, -0.29, 13.85], [-7.46, 1.98, 14.1], [-4.45, -2.69, 14.19], [-6.52, 4.75, 14.76], [-5.4, -5.46, 14.84], [-3.27, -0.29, 15.1], [-10.87, 0.02, 15.75], [-5.75, -3.7, 15.75], [-8.38, 1.63, 15.75], [-3.25, -2.09, 15.75], [-3.6, -4.02, 16.4], [-5.07, -1.74, 16.66], [-6.85, 1.03, 16.74], [-9.58, 1.03, 17.31], [-2.34, -1.74, 17.4], [-5.67, 3.43, 17.65], [-7.82, 3.74, 18.31], [-8.15, 0.02, 18.31], [-5.32, 5.35, 18.31], [-5.65, 1.63, 18.31], [-0.55, -0.29, 18.96], [-7.46, 1.98, 19.21], [-4.45, -2.69, 19.3], [-6.52, 4.75, 19.87], [-5.4, -5.46, 19.95], [-3.27, -0.29, 20.21], [-10.87, 0.02, 20.86], [-5.75, -3.7, 20.86], [-8.38, 1.63, 20.86], [-3.25, -2.09, 20.86], [-3.6, -4.02, 21.52], [-5.06, -1.73, 21.76], [-6.87, 1.05, 21.89], [-9.59, 1.02, 22.48], [-2.35, -1.77, 22.54], [-5.64, 3.44, 22.8], [-3.06, -3.58, 23.39], [-8.15, -0.05, 23.4], [-5.3, 5.36, 23.41], [-5.61, 1.62, 23.43], [-0.58, -0.33, 24.11], [-7.47, 2.1, 24.33], [-4.47, -2.57, 24.45], [-6.5, 4.74, 25.06], [-5.56, -5.47, 25.15], [-3.58, -0.38, 25.84], [-4.92, 7.2, 26.08], [-5.81, -3.64, 25.81], [-8.51, 1.72, 25.8], [-3.12, -2.24, 26.18], [-4.01, -3.91, 26.58], [-7.48, 1.32, 27.27], [-2.16, -2.07, 27.72], [-7.89, -2.13, 47.11], [-4.61, -1.79, 46.38], [-1.47, 1.99, 46.37], [-1.81, -0.94, 45.24], [-4.76, -4.69, 45.17], [-9.52, -0.5, 44.4], [-6.48, 3.33, 44.33], [-6.04, -0.31, 43.44], [-3.02, 3.32, 43.41], [-2.63, -0.21, 42.31], [-5.7, -3.95, 42.29], [-10.44, 0.34, 41.37], [-7.38, 4.06, 41.37], [-7.4, 0.9, 40.36], [-4.34, 4.63, 40.36], [-3.96, 1.04, 39.39], [-7.02, -2.68, 39.39], [-6.65, -6.27, 38.42], [-3.59, -2.55, 38.42], [-8.39, 1.74, 37.41], [-5.33, 5.47, 37.41], [-5.35, 2.31, 36.39], [-8.41, -1.42, 36.39], [-1.92, 2.44, 35.42], [-4.97, -1.28, 35.42], [-4.6, -4.86, 34.45], [-1.54, -1.14, 34.45], [-6.34, 3.15, 33.44], [-9.4, -0.57, 33.44], [-3.41, 3.86, 32.24], [-6.37, 0.04, 32.49], [-6.06, -3.33, 31.67], [-3.04, 0.17, 31.45], [-2.86, -3.45, 30.72], [-10.4, 0.4, 30.58], [-5.1, 5.06, 29.12], [-7.36, 1.02, 29.5], [-6.65, -1.78, 28.02], [-4.41, 1.87, 28.61], [-7.29, -4.86, 28.82]], "relaxed_positions_A": [[-3.73, 5.27, 6.65], [-4.06, 1.2, 7.15], [-6.53, -3.99, 7.37], [-8.45, -3.74, 8.1], [-2.75, 0.15, 8.06], [-5.69, -2.24, 7.83], [-6.19, -5.82, 8.03], [-6.24, -0.31, 7.96], [-2.05, 1.91, 8.95], [-3.89, 4.67, 9.2], [-7.27, -2.59, 9.51], [-4.8, 1.93, 9.72], [-8.82, -0.29, 9.96], [-5.3, 0.05, 10.8], [-5.15, 3.82, 10.58], [-2.89, 1.63, 10.62], [-8.67, -2.09, 10.62], [-2.91, 3.41, 11.27], [-4.42, 5.7, 11.56], [-1.4, 1.0, 11.62], [-4.14, 1.03, 12.18], [-7.8, -1.74, 12.27], [-6.33, -4.02, 12.54], [-8.48, -3.7, 13.19], [-2.69, 0.02, 13.19], [-5.98, -2.09, 13.19], [-6.31, -5.82, 13.19], [-6.0, -0.29, 13.85], [-2.01, 1.98, 14.1], [-3.79, 4.75, 14.19], [-7.18, -2.69, 14.76], [-4.74, 1.98, 14.84], [-8.73, -0.29, 15.1], [-5.42, 0.02, 15.75], [-5.09, 3.74, 15.75], [-2.92, 1.63, 15.75], [-8.71, -2.09, 15.75], [-2.94, 3.43, 16.4], [-4.41, 5.71, 16.66], [-1.4, 1.03, 16.74], [-4.12, 1.03, 17.31], [-7.79, -1.74, 17.4], [-6.33, -4.02, 17.65], [-8.48, -3.7, 18.31], [-2.69, 0.02, 18.31], [-5.98, -2.09, 18.31], [-6.31, -5.82, 18.31], [-6.0, -0.29, 18.96], [-2.01, 1.98, 19.21], [-3.79, 4.75, 19.3], [-7.18, -2.69, 19.87], [-4.74, 1.98, 19.95], [-8.73, -0.29, 20.21], [-5.42, 0.02, 20.86], [-5.09, 3.74, 20.86], [-2.92, 1.63, 20.86], [-8.71, -2.09, 20.86], [-2.94, 3.43, 21.52], [-4.41, 5.72, 21.77], [-1.4, 1.01, 21.85], [-4.12, 1.01, 22.43], [-7.79, -1.71, 22.47], [-6.32, -4.04, 22.79], [-8.46, -3.69, 23.49], [-2.66, 0.01, 23.36], [-5.96, -2.05, 23.44], [-6.36, -5.83, 23.41], [-6.07, -0.24, 24.09], [-2.09, 1.83, 24.29], [-3.78, 4.81, 24.45], [-7.21, -2.67, 24.86], [-4.77, 1.95, 25.1], [-8.77, -0.23, 25.47], [-5.52, 0.22, 26.1], [-4.92, 3.74, 25.91], [-2.81, 1.51, 26.06], [-8.66, -2.13, 26.09], [-2.67, 3.4, 26.48], [-1.34, 0.92, 26.9], [-4.16, 5.55, 27.07], [-4.39, -2.17, 6.65], [-9.51, 1.2, 7.15], [-5.87, 3.45, 7.37], [-7.78, 3.71, 8.1], [-8.21, 0.15, 8.06], [-5.03, 5.21, 7.83], [-5.53, 1.62, 8.03], [-0.79, -0.31, 7.96], [-7.51, 1.91, 8.95], [-4.55, -2.78, 9.2], [-6.61, 4.86, 9.51], [-5.46, -5.52, 9.72], [-3.37, -0.29, 9.96], [-10.76, 0.05, 10.8], [-5.81, -3.63, 10.58], [-8.34, 1.63, 10.62], [-3.22, -2.09, 10.62], [-3.57, -4.04, 11.27], [-5.08, -1.74, 11.56], [-6.85, 1.0, 11.62], [-9.6, 1.03, 12.18], [-2.34, -1.74, 12.27], [-5.67, 3.43, 12.54], [-7.82, 3.74, 13.19], [-8.15, 0.02, 13.19], [-5.32, 5.35, 13.19], [-5.65, 1.63, 13.19], [-0.55, -0.29, 13.85], [-7.46, 1.98, 14.1], [-4.45, -2.69, 14.19], [-6.52, 4.75, 14.76], [-5.4, -5.46, 14.84], [-3.27, -0.29, 15.1], [-10.87, 0.02, 15.75], [-5.75, -3.7, 15.75], [-8.38, 1.63, 15.75], [-3.25, -2.09, 15.75], [-3.6, -4.02, 16.4], [-5.07, -1.74, 16.66], [-6.85, 1.03, 16.74], [-9.58, 1.03, 17.31], [-2.34, -1.74, 17.4], [-5.67, 3.43, 17.65], [-7.82, 3.74, 18.31], [-8.15, 0.02, 18.31], [-5.32, 5.35, 18.31], [-5.65, 1.63, 18.31], [-0.55, -0.29, 18.96], [-7.46, 1.98, 19.21], [-4.45, -2.69, 19.3], [-6.52, 4.75, 19.87], [-5.4, -5.46, 19.95], [-3.27, -0.29, 20.21], [-10.87, 0.02, 20.86], [-5.75, -3.7, 20.86], [-8.38, 1.63, 20.86], [-3.25, -2.09, 20.86], [-3.6, -4.02, 21.52], [-5.06, -1.74, 21.76], [-6.86, 1.06, 21.87], [-9.59, 1.03, 22.46], [-2.34, -1.77, 22.53], [-5.64, 3.43, 22.79], [-3.04, -3.59, 23.4], [-8.16, -0.05, 23.41], [-5.28, 5.35, 23.41], [-5.6, 1.62, 23.44], [-0.57, -0.33, 24.09], [-7.46, 2.09, 24.33], [-4.46, -2.56, 24.44], [-6.49, 4.75, 25.05], [-5.55, -5.47, 25.14], [-3.57, -0.37, 25.84], [-4.9, 7.17, 26.09], [-5.8, -3.64, 25.83], [-8.49, 1.72, 25.81], [-3.1, -2.22, 26.18], [-3.99, -3.91, 26.57], [-7.45, 1.3, 27.25], [-2.13, -2.05, 27.7], [-7.89, -2.13, 47.12], [-4.61, -1.79, 46.4], [-1.47, 1.99, 46.39], [-1.81, -0.94, 45.26], [-4.76, -4.69, 45.19], [-9.52, -0.5, 44.41], [-6.48, 3.33, 44.35], [-6.04, -0.31, 43.45], [-3.02, 3.32, 43.43], [-2.63, -0.21, 42.33], [-5.69, -3.95, 42.31], [-10.43, 0.34, 41.39], [-7.38, 4.06, 41.39], [-7.4, 0.9, 40.38], [-4.34, 4.63, 40.38], [-3.96, 1.04, 39.41], [-7.02, -2.68, 39.41], [-6.64, -6.27, 38.44], [-3.59, -2.55, 38.44], [-8.39, 1.74, 37.43], [-5.33, 5.47, 37.43], [-5.35, 2.31, 36.41], [-8.41, -1.42, 36.41], [-1.91, 2.44, 35.44], [-4.97, -1.28, 35.44], [-4.6, -4.86, 34.47], [-1.54, -1.14, 34.47], [-6.34, 3.15, 33.46], [-9.4, -0.57, 33.46], [-3.42, 3.87, 32.18], [-6.36, 0.04, 32.47], [-6.07, -3.35, 31.74], [-3.03, 0.17, 31.49], [-2.89, -3.43, 30.7], [-10.38, 0.39, 30.53], [-5.08, 5.02, 29.16], [-7.36, 1.05, 29.53], [-6.62, -1.78, 28.02], [-4.4, 1.82, 28.6], [-7.32, -4.85, 28.86]], "largest_force_eV_per_A": 0.045}, "notes_on_the_results": {"warnings": ["LiTaO₃'s bare levels, and so the dipole, are those of its partly filled plane, and may be far from a real surface's. So may the line-up, where the crystals hardly bond.", "KLaTe₂'s bare levels, and so the dipole, are those of its partly filled plane, and may be far from a real surface's. So may the line-up, where the crystals hardly bond.", "The joined cell has rearranged, moving an atom of O in LiTaO₃ by 2.5 Å and an atom of K in KLaTe₂ by 1.8 Å, and another search could end elsewhere.", "The crystals have begun to react or mix, and the values include that. These atoms have lost at least half of their shortest bonds to their own crystal, and are bonded to the other: 1 O of LiTaO₃ (from Li to La).", "Alone, the slab of LiTaO₃ has rearranged, moving an atom of O by 2.1 Å, much as in the joined cell. Its bare levels are that slab's, and the work is measured against it."]}, "run_times": ["structure search with the learned potential PET-MAD and D3 (200 atoms): 658 s on 16 vCPUs (Intel Xeon).", "r²SCAN+rVV10 potentials and edges of a bulk crystal in our DFT code, 2 runs (4 to 10 atoms): 5 to 17 s each on 16 vCPUs (AMD EPYC, Intel Xeon).", "HSE06 band edges of a bulk crystal in our DFT code, 2 runs (4 to 10 atoms): 9 to 10 s each on 16 vCPUs (AMD EPYC).", "r²SCAN+rVV10 relaxation of a slab in our DFT code, 5 runs (40 to 200 atoms): 63 to 784 s each on 16 vCPUs (AMD EPYC, Intel Xeon).", "r²SCAN+rVV10 single point of a slab in our DFT code, 5 runs (40 to 200 atoms): 23 to 296 s each on 16 vCPUs (AMD EPYC)."]}